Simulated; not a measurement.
{"material": "Fm-3m Al(111) on F-43m GaSb(110)", "family": "metals on semiconductors and insulators", "design": {"substrate": "GaSb", "film": "Al", "fit": 1}, "method": "One abrupt interface between two stoichiometric slabs in vacuum, at 0 K, with the film strained to the substrate. Indices are on the axes of each space group's standard setting. Each crystal was relaxed beforehand in r²SCAN+rVV10 in VASP. The learned potential PET-MAD ranked its faces and endings, and with D3 chose the arrangement, and but for magnetic metals and some other magnets set the film's thinning and inner displacements and each slab's far face, which DFT holds as they are. r²SCAN+rVV10 in our DFT code (PAW, 480 eV, dipole correction) relaxed up to 6 Å on each side of the interface, and the same atoms of each slab alone, for up to three pairs of endings. The values are those of the pair with the highest work of separation less the cost of its two cuts, which is the potential's less what the bare slabs gain in DFT. Band edges are those of the unstrained bulk crystals in HSE06, plus any spin–orbit shift from r²SCAN in VASP, lined up by the atoms' potentials in each slab's middle, and followed to the interface along any field there.", "check_against_measurements": {"summary": "The barriers were compared with published measurements on 249 pairs, whatever face was measured and with a pair's two barriers related by its measured gap, and were 0.45 eV off for electrons and 0.53 for holes (root mean square), with the largest misses on wide gaps. Their differences between two substrates under one metal beat predicting none, though for electrons only narrowly without the gaps of over 5 eV, but those between two metals on one substrate didn't: they were 0.44 eV off against 0.38, though 70% of those measured at 0.2 eV or more had the right sign. The works were compared with those of 62 pairs, mostly from liquid drops on ceramics or glass and then raised by 28% (the median by which the solid metals' calculated surface energies exceed their liquids' measured surface tensions), and were 0.76 J/m² too high on average, most of all on nitrides, SiC and diamond, and their differences were worse than predicting none (1.04 against 0.54 J/m²). The dipole is unchecked. Where two metals' barriers were calculated to differ by 0.65 eV or more, the measured difference was typically a third of that, so a ranking of metals is the calculation's, and may not hold in real contacts. The 25 electron barriers that were calculated at 0.6 eV or less, with 1.5 eV or more for holes, were 0.5 eV too low on average. About a fifth of the library was added after this comparison: most of its magnets, ordered alloys and semimetals, every crystal of over 24 atoms, and those with Pr, Nd or a noble gas. Eleven electron barriers with those metals, seven of them Cr's, were then 0.77 eV off, or 0.43 without Cr on BN, which was 2.2 eV too low. Three more were stopped unfinished.", "properties": {"electron barrier": {"bar": "missed, with an error in a change of substrate of 0.63 eV, against a bar of 0.40 and 1.31 for predicting no change", "least_change_taken_as_resolved": "0.65 eV"}, "hole barrier": {"bar": "missed, with an error in a change of substrate of 0.80 eV, against a bar of 0.40 and 1.71 for predicting no change", "least_change_taken_as_resolved": "0.8 eV"}}, "failed": {"a barrier's change between two metals on one substrate": "an error of 0.44 eV, against a bar of 0.40 and 0.38 for predicting no change", "work of separation": "an error in a change of 1.04 J/m², against a bar of 0.45 and 0.54 for predicting no change"}}, "known_limit": "Against measurements of liquid metals on crystals with a gap, this method's works of separation did worse than predicting no change. They are those of ideal, clean faces, and can be many times the measured ones, above all on diamond, SiC and nitrides. Our DFT code often warns that a k-mesh, which is shifted off Γ, lacks the crystal's symmetry. For 107 bulk crystals with that warning, the HSE06 gaps were within 0.1 eV of VASP's. Its effect on the slabs is untested.", "warnings": ["Nothing tests how far the two crystals would react in time, or whether this interface could be grown. Other faces, endings or oxygen contents can give very different values."], "substrate": {"formula": "GaSb", "space_group": "F-43m", "lattice_lengths_A": [6.11, 6.11, 6.11], "face": "(110)", "cells_in_the_ending": 1, "outer_planes_before_relaxing": "GaSb, GaSb at 2.2 Å", "on_the_relaxed_bare_face": "each element's outermost atom lies at a depth of 0.0 Å for Sb and 0.8 Å for Ga", "hse06_gap_eV": 0.61, "r2scan_rvv10_gap_without_spin_orbit_coupling_eV": 0.49, "spin_orbit_coupling_included": true, "bare_ionisation_energy_eV": 4.56, "bare_electron_affinity_eV": 3.95}, "film": {"formula": "Al", "space_group": "Fm-3m", "lattice_lengths_A": [3.978, 3.978, 3.978], "face": "(111)", "cells_in_the_ending": 1, "outer_planes_before_relaxing": "Al, Al at 2.3 Å", "note": "The lattice lengths are the unstrained crystal's, and the bare levels the strained film's.", "bare_work_function_eV": 4.17}, "fit": "15 cells of Al(111) on 4 of GaSb(110), with [10-1] along [1-10], in 105.6 Å² and 178 atoms; the film is strained by +2.4% and +0.3% in the plane and −0.9% along its normal", "values": {"electron_barrier_eV": 0.45, "hole_barrier_eV": 0.16, "work_of_separation_J_per_m2": 0.88, "shortest_distance_across_A": 2.57, "interface_dipole_eV": -0.23}, "standard_errors": {}, "definitions": {"electron_barrier_eV": "The substrate's conduction edge less the Fermi level.", "hole_barrier_eV": "The Fermi level less the substrate's valence edge.", "work_of_separation_J_per_m2": "The energy to part the interface into two relaxed slabs, with the film still strained.", "shortest_distance_across_A": "The shortest distance between an atom of the substrate and one of the film.", "interface_dipole_eV": "How far joining raises the film's levels against the substrate's, from where a common vacuum level puts them."}, "search": ["the learned potential PET-MAD, with D3's dispersion, relaxed 32 placings, and has a work of separation of 1.02 J/m² for this one", "GaSb ends, before relaxing and in one cell of its face, in GaSb, GaSb at 2.2 Å"], "other_endings": [], "bonding": "shortest distance across 2.57 Å (Al–Ga, the film's atom first); contacts within 1.17 times their covalent radii and 0.7 Å of both atoms' shortest: Al–Ga 5.7 per nm² at 2.57–2.75 Å, Al–Sb 4.7 per nm² at 2.71–2.94 Å", "structure": {"cell_A": [[-8.64, 0.0, 0.0], [-4.32, -12.219, 0.0], [0.0, 0.0, 50.4]], "symbols": "Ga Sb Ga Sb Ga Sb Ga Sb Ga Sb Ga Sb Ga Sb Ga Sb Ga Sb Ga Sb Ga Sb Ga Sb Ga Sb Ga Sb Ga Sb Ga Sb Ga Sb Ga Sb Ga Sb Ga Sb Ga Sb Ga Sb Ga Sb Ga Sb Ga Sb Ga Sb Ga Sb Ga Sb Ga Sb Ga Sb Ga Sb Ga Sb Ga Sb Ga Sb Ga Sb Ga Sb Ga Sb Ga Sb Ga Sb Ga Sb Ga Sb Ga Sb Ga Sb Ga Sb Al Al Al Al Al Al Al Al Al Al Al Al Al Al Al Al Al Al Al Al Al Al Al Al Al Al Al Al Al Al Al Al Al Al Al Al Al Al Al Al Al Al Al Al Al Al Al Al Al Al Al Al Al Al Al Al Al Al Al Al Al Al Al Al Al Al Al Al Al Al Al Al Al Al Al Al Al Al Al Al Al Al Al Al Al Al Al Al Al Al", "substrate_atoms": 88, "positions_from_the_learned_potential_A": [[-4.33, -5.65, 8.1], [-6.49, -4.37, 7.32], [-6.48, -3.08, 9.66], [-4.32, -1.54, 9.79], [-8.64, -6.1, 11.93], [-6.48, -4.56, 11.9], [-6.48, -3.05, 14.08], [-8.64, -1.53, 14.08], [-8.64, -6.11, 16.24], [-6.48, -4.58, 16.24], [-6.48, -3.05, 18.4], [-8.64, -1.53, 18.4], [-8.64, -6.11, 20.56], [-6.48, -4.58, 20.56], [-6.48, -3.05, 22.72], [-8.64, -1.53, 22.72], [-8.65, -6.1, 24.88], [-6.49, -4.56, 24.91], [-6.48, -3.01, 27.09], [-8.65, -1.48, 27.08], [-8.69, -6.22, 29.24], [-6.5, -4.62, 29.24], [-8.65, -5.65, 8.1], [-2.17, -4.37, 7.32], [-2.16, -3.08, 9.66], [-8.64, -1.54, 9.79], [-4.32, -6.1, 11.93], [-2.16, -4.56, 11.9], [-2.16, -3.05, 14.08], [-4.32, -1.53, 14.08], [-4.32, -6.11, 16.24], [-2.16, -4.58, 16.24], [-2.16, -3.05, 18.4], [-4.32, -1.53, 18.4], [-4.32, -6.11, 20.56], [-2.16, -4.58, 20.56], [-2.16, -3.05, 22.72], [-4.32, -1.53, 22.72], [-4.33, -6.1, 24.88], [-2.17, -4.57, 24.87], [-2.17, -2.97, 26.96], [-4.32, -1.48, 27.09], [-4.29, -6.21, 29.22], [-2.17, -4.6, 29.0], [-4.33, -11.76, 8.1], [-6.49, -10.48, 7.32], [-6.48, -9.19, 9.66], [-4.32, -7.65, 9.79], [-8.64, -12.2, 11.93], [-6.48, -10.67, 11.9], [-6.48, -9.16, 14.08], [-8.64, -7.64, 14.08], [-4.32, 0.0, 16.24], [-6.48, -10.69, 16.24], [-6.48, -9.16, 18.4], [-8.64, -7.64, 18.4], [-4.32, 0.0, 20.56], [-6.48, -10.69, 20.56], [-6.48, -9.16, 22.72], [-8.64, -7.64, 22.72], [-4.34, -0.02, 24.88], [-6.49, -10.73, 24.85], [-6.49, -9.13, 26.93], [-8.66, -7.67, 27.02], [-4.16, -0.07, 29.37], [-6.49, -10.4, 29.28], [-8.65, -11.76, 8.1], [-10.81, -10.48, 7.32], [-10.8, -9.19, 9.66], [-8.64, -7.65, 9.79], [-4.32, -12.2, 11.93], [-10.8, -10.67, 11.9], [-10.8, -9.16, 14.08], [-4.32, -7.64, 14.08], [0.0, 0.0, 16.24], [-10.8, -10.69, 16.24], [-10.8, -9.16, 18.4], [-4.32, -7.64, 18.4], [0.0, 0.0, 20.56], [-10.8, -10.69, 20.56], [-10.8, -9.16, 22.72], [-4.32, -7.64, 22.72], [-8.63, -0.01, 24.88], [-10.81, -10.71, 24.86], [-10.81, -9.21, 27.03], [-4.32, -7.67, 27.02], [-0.19, -0.08, 29.36], [-10.82, -10.73, 29.23], [-5.08, -2.57, 43.08], [-6.52, -3.38, 40.78], [-6.52, -1.74, 38.5], [-5.08, -2.55, 36.23], [-6.52, -3.37, 33.95], [-6.52, -1.69, 31.78], [-6.52, -5.01, 43.08], [-7.96, -5.82, 40.78], [-7.96, -4.18, 38.5], [-6.52, -4.99, 36.23], [-7.96, -5.8, 33.9], [-7.97, -4.08, 31.66], [-7.96, -7.45, 43.08], [-9.4, -8.26, 40.78], [-9.4, -6.62, 38.5], [-7.96, -7.44, 36.23], [-9.41, -8.24, 33.96], [-9.4, -6.7, 31.64], [-9.4, -9.9, 43.08], [-10.84, -10.71, 40.78], [-10.84, -9.07, 38.5], [-9.4, -9.88, 36.23], [-10.84, -10.65, 33.96], [-10.84, -9.08, 31.52], [-6.52, -0.12, 43.08], [-7.96, -0.93, 40.78], [-12.28, -11.51, 38.5], [-6.52, -0.11, 36.23], [-7.99, -0.93, 33.97], [-12.25, -11.5, 31.79], [-2.2, -2.57, 43.08], [-3.64, -3.38, 40.78], [-3.64, -1.74, 38.5], [-2.2, -2.55, 36.23], [-3.63, -3.36, 33.96], [-3.69, -1.67, 31.5], [-3.64, -5.01, 43.08], [-5.08, -5.82, 40.78], [-5.08, -4.18, 38.5], [-3.64, -4.99, 36.23], [-5.08, -5.8, 33.9], [-5.07, -4.09, 31.66], [-5.08, -7.45, 43.08], [-6.52, -8.26, 40.78], [-6.52, -6.62, 38.5], [-5.08, -7.44, 36.23], [-6.52, -8.26, 33.96], [-6.53, -6.7, 31.68], [-6.52, -9.9, 43.08], [-7.96, -10.71, 40.78], [-7.96, -9.07, 38.5], [-6.52, -9.88, 36.23], [-7.96, -10.68, 34.01], [-7.98, -9.1, 31.66], [-3.64, -0.12, 43.08], [-5.08, -0.93, 40.78], [-9.4, -11.51, 38.5], [-3.64, -0.11, 36.23], [-5.05, -0.93, 33.97], [-9.43, -11.5, 31.79], [-7.96, -2.57, 43.08], [-9.4, -3.38, 40.78], [-0.76, -1.74, 38.5], [-7.96, -2.55, 36.23], [-9.41, -3.36, 33.96], [-0.71, -1.67, 31.5], [-9.4, -5.01, 43.08], [-2.2, -5.82, 40.78], [-2.2, -4.18, 38.5], [-9.4, -4.99, 36.23], [-2.2, -5.78, 33.89], [-2.2, -4.03, 31.62], [-10.84, -7.45, 43.08], [-3.64, -8.26, 40.78], [-3.64, -6.62, 38.5], [-10.84, -7.44, 36.23], [-3.64, -8.24, 33.95], [-3.65, -6.7, 31.63], [-3.64, -9.9, 43.08], [-5.08, -10.71, 40.78], [-5.08, -9.07, 38.5], [-3.64, -9.88, 36.23], [-5.08, -10.67, 34.0], [-5.08, -9.1, 31.64], [-0.76, -0.12, 43.08], [-2.2, -0.93, 40.78], [-6.52, -11.51, 38.5], [-0.76, -0.11, 36.23], [-2.2, -0.96, 33.95], [-6.53, -11.55, 31.85]], "relaxed_positions_A": [[-4.33, -5.65, 8.1], [-6.49, -4.37, 7.32], [-6.48, -3.08, 9.66], [-4.32, -1.54, 9.79], [-8.64, -6.1, 11.93], [-6.48, -4.56, 11.9], [-6.48, -3.05, 14.08], [-8.64, -1.53, 14.08], [-8.64, -6.11, 16.24], [-6.48, -4.58, 16.24], [-6.48, -3.05, 18.4], [-8.64, -1.53, 18.4], [-8.64, -6.11, 20.56], [-6.48, -4.58, 20.56], [-6.48, -3.05, 22.72], [-8.64, -1.53, 22.72], [-8.64, -6.1, 24.88], [-6.48, -4.57, 24.9], [-6.47, -3.02, 27.06], [-8.63, -1.48, 27.06], [-8.69, -6.22, 29.25], [-6.49, -4.62, 29.21], [-8.65, -5.65, 8.1], [-2.17, -4.37, 7.32], [-2.16, -3.08, 9.66], [-8.64, -1.54, 9.79], [-4.32, -6.1, 11.93], [-2.16, -4.56, 11.9], [-2.16, -3.05, 14.08], [-4.32, -1.53, 14.08], [-4.32, -6.11, 16.24], [-2.16, -4.58, 16.24], [-2.16, -3.05, 18.4], [-4.32, -1.53, 18.4], [-4.32, -6.11, 20.56], [-2.16, -4.58, 20.56], [-2.16, -3.05, 22.72], [-4.32, -1.53, 22.72], [-4.32, -6.1, 24.88], [-2.16, -4.57, 24.86], [-2.16, -2.95, 26.94], [-4.32, -1.47, 27.08], [-4.27, -6.2, 29.23], [-2.16, -4.57, 28.99], [-4.33, -11.76, 8.1], [-6.49, -10.48, 7.32], [-6.48, -9.19, 9.66], [-4.32, -7.65, 9.79], [-8.64, -12.2, 11.93], [-6.48, -10.67, 11.9], [-6.48, -9.16, 14.08], [-8.64, -7.64, 14.08], [-4.32, 0.0, 16.24], [-6.48, -10.69, 16.24], [-6.48, -9.16, 18.4], [-8.64, -7.64, 18.4], [-4.32, 0.0, 20.56], [-6.48, -10.69, 20.56], [-6.48, -9.16, 22.72], [-8.64, -7.64, 22.72], [-4.34, -0.0, 24.88], [-6.49, -10.73, 24.84], [-6.49, -9.12, 26.91], [-8.66, -7.66, 27.03], [-4.16, -0.08, 29.38], [-6.46, -10.42, 29.24], [-8.65, -11.76, 8.1], [-10.81, -10.48, 7.32], [-10.8, -9.19, 9.66], [-8.64, -7.65, 9.79], [-4.32, -12.2, 11.93], [-10.8, -10.67, 11.9], [-10.8, -9.16, 14.08], [-4.32, -7.64, 14.08], [0.0, 0.0, 16.24], [-10.8, -10.69, 16.24], [-10.8, -9.16, 18.4], [-4.32, -7.64, 18.4], [0.0, 0.0, 20.56], [-10.8, -10.69, 20.56], [-10.8, -9.16, 22.72], [-4.32, -7.64, 22.72], [-8.63, 0.0, 24.87], [-10.8, -10.7, 24.85], [-10.81, -9.2, 27.01], [-4.31, -7.66, 27.02], [-0.17, -0.12, 29.36], [-10.82, -10.74, 29.21], [-5.07, -2.59, 43.12], [-6.51, -3.4, 40.82], [-6.51, -1.76, 38.55], [-5.07, -2.57, 36.27], [-6.53, -3.38, 33.99], [-6.53, -1.72, 31.76], [-6.51, -5.03, 43.12], [-7.95, -5.84, 40.82], [-7.95, -4.2, 38.55], [-6.51, -5.02, 36.27], [-7.97, -5.82, 33.98], [-7.96, -4.13, 31.7], [-7.95, -7.48, 43.12], [-9.39, -8.29, 40.82], [-9.39, -6.64, 38.55], [-7.95, -7.46, 36.27], [-9.41, -8.25, 34.0], [-9.41, -6.68, 31.68], [-9.39, -9.92, 43.12], [-10.83, -10.73, 40.82], [-10.83, -9.09, 38.55], [-9.39, -9.9, 36.27], [-10.85, -10.66, 34.0], [-10.86, -9.1, 31.56], [-6.51, -0.15, 43.12], [-7.95, -0.96, 40.82], [-12.27, -11.53, 38.55], [-6.51, -0.13, 36.27], [-8.0, -0.94, 33.99], [-12.26, -11.52, 31.82], [-2.19, -2.59, 43.12], [-3.63, -3.4, 40.82], [-3.63, -1.76, 38.55], [-2.19, -2.57, 36.27], [-3.63, -3.37, 33.99], [-3.69, -1.7, 31.55], [-3.63, -5.03, 43.12], [-5.07, -5.84, 40.82], [-5.07, -4.2, 38.55], [-3.63, -5.02, 36.27], [-5.07, -5.82, 33.98], [-5.09, -4.14, 31.7], [-5.07, -7.48, 43.12], [-6.51, -8.29, 40.82], [-6.51, -6.64, 38.55], [-5.07, -7.46, 36.27], [-6.52, -8.29, 34.02], [-6.53, -6.71, 31.77], [-6.51, -9.92, 43.12], [-7.95, -10.73, 40.82], [-7.95, -9.09, 38.55], [-6.51, -9.9, 36.27], [-7.96, -10.69, 34.04], [-7.98, -9.1, 31.69], [-3.63, -0.15, 43.12], [-5.07, -0.96, 40.82], [-9.39, -11.53, 38.55], [-3.63, -0.13, 36.27], [-5.06, -0.94, 34.0], [-9.44, -11.52, 31.82], [-7.95, -2.59, 43.12], [-9.39, -3.4, 40.82], [-0.75, -1.76, 38.55], [-7.95, -2.57, 36.27], [-9.42, -3.36, 33.99], [-0.72, -1.68, 31.55], [-9.39, -5.03, 43.12], [-2.19, -5.84, 40.82], [-2.19, -4.2, 38.55], [-9.39, -5.02, 36.27], [-2.21, -5.81, 33.94], [-2.21, -4.06, 31.65], [-10.83, -7.48, 43.12], [-3.63, -8.29, 40.82], [-3.63, -6.64, 38.55], [-10.83, -7.46, 36.27], [-3.65, -8.25, 33.99], [-3.66, -6.69, 31.68], [-3.63, -9.92, 43.12], [-5.07, -10.73, 40.82], [-5.07, -9.09, 38.55], [-3.63, -9.9, 36.27], [-5.09, -10.69, 34.03], [-5.09, -9.12, 31.68], [-0.75, -0.15, 43.12], [-2.19, -0.96, 40.82], [-6.51, -11.53, 38.55], [-0.75, -0.13, 36.27], [-2.2, -0.95, 34.0], [-6.54, -11.54, 31.85]], "largest_force_eV_per_A": 0.011}, "run_times": ["structure search with the learned potential PET-MAD and D3 (178 atoms): 251 s on 16 vCPUs (AMD EPYC).", "r²SCAN+rVV10 potentials and edges of a bulk crystal in our DFT code (2 atoms): 4 s on 16 vCPUs (AMD EPYC).", "HSE06 band edges of a bulk crystal in our DFT code (2 atoms): 8 s on 16 vCPUs (AMD EPYC).", "r²SCAN+rVV10 relaxation of a slab in our DFT code, 3 runs (88 to 178 atoms): 23 to 429 s each on 16 vCPUs (AMD EPYC, Intel Xeon).", "r²SCAN+rVV10 single point of a slab in our DFT code (178 atoms): 334 s on 60 vCPUs (AMD EPYC).", "r²SCAN+rVV10 single point of a slab in our DFT code, 2 runs (88 to 90 atoms): 24 to 169 s each on 16 vCPUs (AMD EPYC)."]}